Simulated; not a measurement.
{"formula": "La3Pd3In2Sn", "space_group": "Amm2", "property": "Bader charges", "method": {"name": "r²SCAN, with Bader's analysis of the density", "program": "our DFT code", "known_error": "In our tests on over 100 crystals, our DFT code's and VASP's mean charges of an element differed by 0.01 e in the median, and by about 0.3 e at most, in perchlorates, where our DFT code's match a calculation with all the electrons."}, "notes": ["Sites are numbered by element in the order of the structure's list, and are given only where an element's atoms differ by 0.05 e or more.", "A Bader charge is not an oxidation state: in a salt it's usually smaller, and in an alloy it also counts how the atoms share the space.", "Our own script averages the atoms' charges, and gives any maximum of the density on a bond between two like atoms of a non-metal or metalloid to those atoms.", "Electrons between the atoms, as in an electride, count as an atom's unless the density has a maximum there.", "The values leave out spin–orbit coupling."], "structure": {"cell": {"a": 4.27, "b": 13.241, "c": 7.668}, "sites": [["La", "2a", 0, 0, 0], ["La", "4d", 0, 0.2071, 0.3738], ["Pd", "2a", 0, 0, 0.5779], ["Pd", "4e", 0.5, 0.1663, 0.0826], ["In", "4e", 0.5, 0.1211, 0.7052], ["Sn", "2b", 0.5, 0, 0.3402]], "relaxed_in": "r²SCAN", "starting_structure": "a guess, made by putting other elements into another crystal's structure, and relaxing or resizing it with learned potentials"}, "values": {"mean_charges_e": {"La": 1.44, "Pd": -1.19, "In": -0.17, "Sn": -0.4}, "charges_of_unlike_sites_e": {"Pd1": -1.05, "Pd2": -1.26}, "mean_basin_volumes_Å3": {"La": 22.8, "Pd": 24.7, "In": 24.2, "Sn": 26.1}}, "ground_state": {"method": "r²SCAN", "program": "our DFT code", "energy_above_hull_meV_per_atom": 0, "magnetic_order": "none"}, "run_times": {"this_property": ["Our DFT code, r²SCAN single point with Bader charges (9 atoms, 420 k-points): 62 s on 4 vCPUs (AMD EPYC)."]}}